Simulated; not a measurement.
{"material": "Cmcm NiB(010) on P-4m2 AlGaAs₂(100) [zincblende (110)]", "family": "metals on semiconductors and insulators", "design": {"substrate": "AlGaAs2", "film": "NiB", "fit": 1}, "method": "One abrupt interface between two stoichiometric slabs in vacuum, at 0 K, with the film strained to the substrate. Indices are on the axes of each space group's standard setting. Each crystal was relaxed beforehand in r²SCAN+rVV10 in VASP. The learned potential PET-MAD ranked its faces and endings, and with D3 chose the arrangement, and but for magnetic metals and some other magnets set the film's thinning and inner displacements and each slab's far face, which DFT holds as they are. r²SCAN+rVV10 in our DFT code (PAW, 480 eV, dipole correction) relaxed up to 6 Å on each side of the interface, and the same atoms of each slab alone, for up to three pairs of endings. The values are those of the pair with the highest work of separation less the cost of its two cuts, which is the potential's less what the bare slabs gain in DFT. Band edges are those of the unstrained bulk crystals in HSE06, plus any spin–orbit shift from r²SCAN in VASP, lined up by the atoms' potentials in each slab's middle, and followed to the interface along any field there.", "check_against_measurements": {"summary": "The barriers were compared with published measurements on 249 pairs, whatever face was measured and with a pair's two barriers related by its measured gap, and were 0.45 eV off for electrons and 0.53 for holes (root mean square), with the largest misses on wide gaps. Their differences between two substrates under one metal beat predicting none, though for electrons only narrowly without the gaps of over 5 eV, but those between two metals on one substrate didn't: they were 0.44 eV off against 0.38, though 70% of those measured at 0.2 eV or more had the right sign. The works were compared with those of 62 pairs, mostly from liquid drops on ceramics or glass and then raised by 28% (the median by which the solid metals' calculated surface energies exceed their liquids' measured surface tensions), and were 0.76 J/m² too high on average, most of all on nitrides, SiC and diamond, and their differences were worse than predicting none (1.04 against 0.54 J/m²). The dipole is unchecked. Where two metals' barriers were calculated to differ by 0.65 eV or more, the measured difference was typically a third of that, so a ranking of metals is the calculation's, and may not hold in real contacts. The 25 electron barriers that were calculated at 0.6 eV or less, with 1.5 eV or more for holes, were 0.5 eV too low on average. About a fifth of the library was added after this comparison: most of its magnets, ordered alloys and semimetals, every crystal of over 24 atoms, and those with Pr, Nd or a noble gas. Eleven electron barriers with those metals, seven of them Cr's, were then 0.77 eV off, or 0.43 without Cr on BN, which was 2.2 eV too low. Three more were stopped unfinished.", "properties": {"electron barrier": {"bar": "missed, with an error in a change of substrate of 0.63 eV, against a bar of 0.40 and 1.31 for predicting no change", "least_change_taken_as_resolved": "0.65 eV"}, "hole barrier": {"bar": "missed, with an error in a change of substrate of 0.80 eV, against a bar of 0.40 and 1.71 for predicting no change", "least_change_taken_as_resolved": "0.8 eV"}}, "failed": {"a barrier's change between two metals on one substrate": "an error of 0.44 eV, against a bar of 0.40 and 0.38 for predicting no change", "work of separation": "an error in a change of 1.04 J/m², against a bar of 0.45 and 0.54 for predicting no change"}}, "known_limit": "Against measurements of liquid metals on crystals with a gap, this method's works of separation did worse than predicting no change. They are those of ideal, clean faces, and can be many times the measured ones, above all on diamond, SiC and nitrides.", "warnings": ["Under this face, AlGaAs₂'s ordered cell has planes with unlike shares of Ga and Al, where a random alloy's are alike. So its bare levels and the values belong to this ordering and ending, and needn't be the alloy's.", "AlGaAs₂ is a small ordered cell, which stands for a crystal whose mixed atoms are usually disordered. Its gap and band edges may differ from a random one's by a few tenths of an eV.", "Nothing tests how far the two crystals would react in time, or whether this interface could be grown. Other faces, endings or oxygen contents can give very different values."], "substrate": {"formula": "AlGaAs2", "space_group": "P-4m2", "lattice_lengths_A": [3.996, 3.996, 5.672], "face": "(100)", "cells_in_the_ending": 1, "outer_planes_before_relaxing": "AlAs, GaAs at 2.0 Å", "on_the_relaxed_bare_face": "each element's outermost atom lies at a depth of 0.0 Å for As, 0.7 Å for Al and 2.1 Å for Ga", "hse06_gap_eV": 1.75, "r2scan_rvv10_gap_without_spin_orbit_coupling_eV": 1.46, "spin_orbit_coupling_included": true, "bare_ionisation_energy_eV": 5.41, "bare_electron_affinity_eV": 3.66}, "film": {"formula": "NiB", "space_group": "Cmcm", "lattice_lengths_A": [2.908, 7.304, 2.959], "face": "(010)", "cells_in_the_ending": 1, "outer_planes_before_relaxing": "Ni, B at 0.6 Å, B at 1.6 Å, Ni at 2.1 Å", "on_the_relaxed_bare_face": "each element's outermost atom lies at a depth of 0.0 Å for Ni and 0.4 Å for B", "note": "The lattice lengths are the unstrained crystal's, and the bare levels the strained film's.", "bare_work_function_eV": 5.18}, "fit": "8 cells of NiB(010) on 3 of AlGaAs₂(100), with [100] along [001], in 68.0 Å² and 168 atoms; the film is strained by +1.3% and −2.5% in the plane and +0.9% along its normal", "values": {"electron_barrier_eV": 1.31, "hole_barrier_eV": 0.44, "work_of_separation_J_per_m2": 1.33, "shortest_distance_across_A": 2.35, "interface_dipole_eV": 0.21}, "standard_errors": {}, "definitions": {"electron_barrier_eV": "The substrate's conduction edge less the Fermi level.", "hole_barrier_eV": "The Fermi level less the substrate's valence edge.", "work_of_separation_J_per_m2": "The energy to part the interface into two relaxed slabs, with the film still strained.", "shortest_distance_across_A": "The shortest distance between an atom of the substrate and one of the film.", "interface_dipole_eV": "How far joining raises the film's levels against the substrate's, from where a common vacuum level puts them."}, "search": ["the learned potential PET-MAD, with D3's dispersion, relaxed 32 placings of 2 pairs of endings, and has a work of separation of 1.46 J/m² for this one", "AlGaAs₂ ends, before relaxing and in one cell of its face, in AlAs, GaAs at 2.0 Å", "NiB ends, before relaxing and in one cell of its face, in Ni, B at 0.6 Å, B at 1.6 Å, Ni at 2.1 Å", "AlGaAs₂'s indices are on its ordered cell's axes, and its (100) is the (110) face of its parent zincblende"], "other_endings": ["in the same DFT with AlGaAs₂ ending in GaAs, AlAs at 2.0 Å, which ranks 0.20 J/m² behind: electron barrier 1.28 eV, hole barrier 0.47 eV, dipole +0.14 eV and work of separation 1.14 J/m², with a bare ionisation energy of 5.51 eV for AlGaAs₂ and Ni–As nearest across (its joined cell's furthest atom, of Ni, moved 0.18 Å)"], "bonding": "shortest distance across 2.35 Å (Ni–As, the film's atom first); contacts within 1.17 times their covalent radii and 0.7 Å of both atoms' shortest: Ni–As 5.9 per nm² at 2.35–2.49 Å, B–Al 1.5 per nm² at 2.39 Å, Ni–Al 8.8 per nm² at 2.42–2.74 Å", "structure": {"cell_A": [[0.0, 5.672, 0.0], [-11.988, 0.0, 0.0], [0.0, 0.0, 48.0]], "symbols": "Ga As Al As Ga As Al As Ga As Al As Ga As Al As Ga As Al As Ga As Al As Ga As Al As Ga As Al As Ga As Al As Ga As Al As Ga As Al As Ga As Al As Ga As Al As Ga As Al As Ga As Al As Ga As Al As Ga As Al As Ga As Al As Ni B B Ni Ni B B Ni Ni B B Ni Ni B B Ni Ni B B Ni Ni B B Ni Ni B B Ni Ni B B Ni Ni B B Ni Ni B B Ni Ni B B Ni Ni B B Ni Ni B B Ni Ni B B Ni Ni B B Ni Ni B B Ni Ni B B Ni Ni B B Ni Ni B B Ni Ni B B Ni Ni B B Ni Ni B B Ni Ni B B Ni Ni B B Ni", "substrate_atoms": 72, "positions_from_the_learned_potential_A": [[-7.99, 5.25, 7.92], [-6.0, 4.08, 7.22], [-5.99, 2.85, 9.35], [-7.99, 1.43, 9.47], [-7.99, 5.65, 11.47], [-5.99, 4.22, 11.43], [-5.99, 2.84, 13.45], [-7.99, 1.42, 13.45], [-7.99, 0.0, 15.45], [-5.99, 4.25, 15.45], [-5.99, 2.84, 17.44], [-7.99, 1.42, 17.44], [-7.99, 0.0, 19.44], [-5.99, 4.25, 19.44], [-5.99, 2.84, 21.44], [-7.99, 1.42, 21.44], [-7.99, 0.0, 23.44], [-5.99, 4.25, 23.44], [-6.0, 2.83, 25.44], [-7.99, 1.43, 25.43], [-7.99, 5.65, 27.4], [-5.99, 4.28, 27.41], [-5.96, 2.94, 29.45], [-7.99, 1.47, 29.32], [-4.0, 5.25, 7.92], [-2.0, 4.08, 7.22], [-2.0, 2.85, 9.35], [-4.0, 1.43, 9.47], [-3.99, 5.65, 11.47], [-2.0, 4.22, 11.43], [-2.0, 2.84, 13.45], [-4.0, 1.42, 13.45], [-4.0, 0.0, 15.45], [-2.0, 4.25, 15.45], [-2.0, 2.84, 17.44], [-4.0, 1.42, 17.44], [-4.0, 0.0, 19.44], [-2.0, 4.25, 19.44], [-2.0, 2.84, 21.44], [-4.0, 1.42, 21.44], [-4.0, 0.0, 23.44], [-2.0, 4.25, 23.44], [-2.0, 2.85, 25.46], [-3.99, 1.43, 25.42], [-3.97, 5.63, 27.37], [-2.0, 4.25, 27.49], [-2.0, 2.87, 29.56], [-4.01, 1.52, 29.21], [-0.0, 5.25, 7.92], [-9.99, 4.08, 7.22], [-9.99, 2.85, 9.35], [-0.0, 1.43, 9.47], [-11.98, 5.65, 11.47], [-9.99, 4.22, 11.43], [-9.99, 2.84, 13.45], [0.0, 1.42, 13.45], [0.0, 0.0, 15.45], [-9.99, 4.25, 15.45], [-9.99, 2.84, 17.44], [0.0, 1.42, 17.44], [0.0, 0.0, 19.44], [-9.99, 4.25, 19.44], [-9.99, 2.84, 21.44], [0.0, 1.42, 21.44], [0.0, 0.0, 23.44], [-9.99, 4.25, 23.44], [-9.99, 2.83, 25.43], [-0.01, 1.43, 25.42], [-0.02, 5.63, 27.37], [-9.98, 4.27, 27.41], [-10.03, 2.93, 29.46], [-11.99, 1.52, 29.2], [-7.98, 4.13, 40.78], [-6.48, 2.71, 40.35], [-7.98, 2.71, 39.32], [-6.48, 1.29, 38.71], [-7.98, 2.71, 37.21], [-6.48, 1.29, 36.64], [-7.98, 1.29, 35.65], [-6.48, 2.7, 35.08], [-7.98, 4.15, 33.59], [-6.47, 2.68, 32.99], [-7.98, 2.78, 32.04], [-6.65, 1.32, 31.4], [-4.98, 4.13, 40.78], [-3.48, 2.71, 40.35], [-4.98, 2.71, 39.32], [-3.48, 1.29, 38.71], [-4.98, 2.71, 37.21], [-3.48, 1.29, 36.64], [-4.98, 1.29, 35.64], [-3.48, 2.7, 35.06], [-4.97, 4.12, 33.6], [-3.48, 2.72, 32.92], [-4.99, 2.71, 31.96], [-3.5, 1.23, 31.47], [-1.98, 4.13, 40.78], [-0.49, 2.71, 40.35], [-1.98, 2.71, 39.32], [-0.48, 1.29, 38.71], [-1.98, 2.71, 37.21], [-0.48, 1.29, 36.64], [-1.98, 1.29, 35.63], [-0.49, 2.7, 35.06], [-1.98, 4.11, 33.59], [-0.48, 2.72, 32.92], [-1.98, 2.78, 31.91], [-0.47, 1.23, 31.47], [-10.98, 4.13, 40.78], [-9.48, 2.71, 40.35], [-10.97, 2.71, 39.32], [-9.48, 1.29, 38.71], [-10.98, 2.71, 37.21], [-9.48, 1.29, 36.64], [-10.98, 1.29, 35.64], [-9.47, 2.7, 35.08], [-10.98, 4.12, 33.6], [-9.48, 2.69, 32.99], [-10.96, 2.71, 31.95], [-9.31, 1.32, 31.41], [-7.98, 1.29, 40.78], [-6.48, 5.55, 40.35], [-7.98, 5.55, 39.32], [-6.48, 4.13, 38.71], [-7.98, 5.55, 37.21], [-6.48, 4.13, 36.64], [-7.98, 4.13, 35.65], [-6.47, 5.55, 35.07], [-7.98, 1.28, 33.58], [-6.48, 5.58, 32.94], [-7.98, 5.5, 31.96], [-6.41, 4.09, 31.52], [-4.98, 1.29, 40.78], [-3.48, 5.55, 40.35], [-4.98, 5.55, 39.32], [-3.48, 4.13, 38.71], [-4.98, 5.55, 37.21], [-3.48, 4.13, 36.64], [-4.98, 4.13, 35.65], [-3.47, 5.55, 35.07], [-4.98, 1.3, 33.54], [-3.48, 5.53, 32.99], [-4.99, 5.55, 31.98], [-3.5, 4.16, 31.47], [-1.98, 1.29, 40.78], [-0.49, 5.55, 40.35], [-1.98, 5.55, 39.32], [-0.48, 4.13, 38.71], [-1.98, 5.55, 37.21], [-0.48, 4.13, 36.64], [-1.98, 4.12, 35.65], [-0.49, 5.55, 35.07], [-1.98, 1.31, 33.52], [-0.49, 5.53, 32.99], [-1.98, 5.5, 31.99], [-0.46, 4.16, 31.46], [-10.98, 1.29, 40.78], [-9.48, 5.55, 40.35], [-10.97, 5.55, 39.32], [-9.48, 4.13, 38.71], [-10.98, 5.55, 37.21], [-9.48, 4.13, 36.64], [-10.98, 4.13, 35.65], [-9.48, 5.55, 35.07], [-10.97, 1.3, 33.54], [-9.48, 5.58, 32.94], [-10.97, 5.54, 31.98], [-9.54, 4.09, 31.52]], "relaxed_positions_A": [[-7.99, 5.25, 7.92], [-6.0, 4.08, 7.22], [-5.99, 2.85, 9.35], [-7.99, 1.43, 9.47], [-7.99, 5.65, 11.47], [-5.99, 4.22, 11.43], [-5.99, 2.84, 13.45], [-7.99, 1.42, 13.45], [-7.99, 0.0, 15.45], [-5.99, 4.25, 15.45], [-5.99, 2.84, 17.44], [-7.99, 1.42, 17.44], [-7.99, 0.0, 19.44], [-5.99, 4.25, 19.44], [-5.99, 2.84, 21.44], [-7.99, 1.42, 21.44], [-7.99, 0.0, 23.44], [-5.99, 4.25, 23.44], [-6.0, 2.84, 25.44], [-7.99, 1.43, 25.44], [-7.99, 5.67, 27.43], [-5.99, 4.31, 27.41], [-5.93, 2.96, 29.45], [-7.99, 1.54, 29.32], [-4.0, 5.25, 7.92], [-2.0, 4.08, 7.22], [-2.0, 2.85, 9.35], [-4.0, 1.43, 9.47], [-3.99, 5.65, 11.47], [-2.0, 4.22, 11.43], [-2.0, 2.84, 13.45], [-4.0, 1.42, 13.45], [-4.0, 0.0, 15.45], [-2.0, 4.25, 15.45], [-2.0, 2.84, 17.44], [-4.0, 1.42, 17.44], [-4.0, 0.0, 19.44], [-2.0, 4.25, 19.44], [-2.0, 2.84, 21.44], [-4.0, 1.42, 21.44], [-4.0, 0.0, 23.44], [-2.0, 4.25, 23.44], [-2.0, 2.85, 25.46], [-4.0, 1.45, 25.4], [-3.98, 5.67, 27.37], [-2.0, 4.28, 27.46], [-1.99, 2.93, 29.54], [-3.97, 1.56, 29.2], [-0.0, 5.25, 7.92], [-9.99, 4.08, 7.22], [-9.99, 2.85, 9.35], [-0.0, 1.43, 9.47], [-11.98, 5.65, 11.47], [-9.99, 4.22, 11.43], [-9.99, 2.84, 13.45], [0.0, 1.42, 13.45], [0.0, 0.0, 15.45], [-9.99, 4.25, 15.45], [-9.99, 2.84, 17.44], [0.0, 1.42, 17.44], [0.0, 0.0, 19.44], [-9.99, 4.25, 19.44], [-9.99, 2.84, 21.44], [0.0, 1.42, 21.44], [0.0, 0.0, 23.44], [-9.99, 4.25, 23.44], [-9.98, 2.84, 25.44], [0.0, 1.45, 25.4], [-0.01, 5.67, 27.36], [-9.99, 4.3, 27.42], [-10.05, 2.96, 29.45], [-12.0, 1.56, 29.2], [-7.98, 4.1, 40.81], [-6.48, 2.68, 40.38], [-7.98, 2.68, 39.36], [-6.48, 1.26, 38.74], [-7.98, 2.68, 37.25], [-6.48, 1.26, 36.67], [-7.98, 1.26, 35.68], [-6.48, 2.67, 35.09], [-7.98, 4.1, 33.61], [-6.47, 2.65, 33.01], [-7.98, 2.71, 32.06], [-6.66, 1.26, 31.4], [-4.98, 4.1, 40.81], [-3.48, 2.68, 40.38], [-4.98, 2.68, 39.36], [-3.48, 1.26, 38.74], [-4.98, 2.68, 37.25], [-3.48, 1.26, 36.67], [-4.98, 1.26, 35.67], [-3.48, 2.67, 35.08], [-4.97, 4.09, 33.62], [-3.48, 2.69, 32.92], [-4.99, 2.67, 31.95], [-3.51, 1.17, 31.48], [-1.99, 4.1, 40.81], [-0.49, 2.68, 40.38], [-1.99, 2.68, 39.36], [-0.49, 1.26, 38.74], [-1.99, 2.68, 37.25], [-0.49, 1.26, 36.67], [-1.98, 1.27, 35.66], [-0.49, 2.67, 35.08], [-1.98, 4.08, 33.61], [-0.49, 2.69, 32.91], [-1.98, 2.75, 31.91], [-0.46, 1.17, 31.48], [-10.98, 4.1, 40.81], [-9.48, 2.68, 40.38], [-10.98, 2.68, 39.36], [-9.48, 1.26, 38.74], [-10.98, 2.68, 37.25], [-9.48, 1.26, 36.67], [-10.98, 1.26, 35.67], [-9.48, 2.67, 35.09], [-10.98, 4.09, 33.62], [-9.49, 2.65, 33.01], [-10.97, 2.67, 31.95], [-9.3, 1.26, 31.41], [-7.98, 1.26, 40.81], [-6.48, 5.52, 40.38], [-7.98, 5.52, 39.36], [-6.48, 4.1, 38.74], [-7.98, 5.52, 37.25], [-6.48, 4.1, 36.67], [-7.98, 4.1, 35.67], [-6.47, 5.52, 35.09], [-7.98, 1.25, 33.61], [-6.48, 5.54, 32.97], [-7.98, 5.45, 31.98], [-6.41, 4.07, 31.55], [-4.98, 1.26, 40.81], [-3.48, 5.52, 40.38], [-4.98, 5.52, 39.36], [-3.48, 4.1, 38.74], [-4.98, 5.52, 37.25], [-3.48, 4.1, 36.67], [-4.98, 4.1, 35.67], [-3.47, 5.52, 35.09], [-4.98, 1.27, 33.57], [-3.48, 5.5, 33.02], [-4.99, 5.51, 31.98], [-3.48, 4.17, 31.46], [-1.99, 1.26, 40.81], [-0.49, 5.52, 40.38], [-1.99, 5.52, 39.36], [-0.49, 4.1, 38.74], [-1.99, 5.52, 37.25], [-0.49, 4.1, 36.67], [-1.98, 4.09, 35.68], [-0.5, 5.52, 35.09], [-1.98, 1.29, 33.55], [-0.49, 5.5, 33.02], [-1.98, 5.49, 32.01], [-0.49, 4.17, 31.46], [-10.98, 1.26, 40.81], [-9.48, 5.52, 40.38], [-10.98, 5.52, 39.36], [-9.48, 4.1, 38.74], [-10.98, 5.52, 37.25], [-9.48, 4.1, 36.67], [-10.98, 4.1, 35.67], [-9.48, 5.52, 35.09], [-10.98, 1.27, 33.57], [-9.48, 5.54, 32.98], [-10.96, 5.51, 31.98], [-9.55, 4.07, 31.55]], "largest_force_eV_per_A": 0.034}, "run_times": ["structure search with the learned potential PET-MAD and D3 (168 atoms): 336 s on 16 vCPUs (AMD EPYC).", "r²SCAN+rVV10 potentials and edges of a bulk crystal in our DFT code (4 atoms): 7 s on 16 vCPUs (Intel Xeon).", "HSE06 band edges of a bulk crystal in our DFT code (4 atoms): 9 s on 16 vCPUs (AMD EPYC).", "r²SCAN+rVV10 relaxation of a slab in our DFT code, 5 runs (72 to 168 atoms): 80 to 1,558 s each on 16 vCPUs (Intel Xeon).", "r²SCAN+rVV10 single point of a slab in our DFT code, 5 runs (72 to 168 atoms): 81 to 954 s each on 16 vCPUs (Intel Xeon)."]}